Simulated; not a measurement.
{"reaction": "MoH2Cl3 + SiH4 → MoH3Cl2 + SiH3Cl", "what": "Exchange of ligands in the gas: Cl on Mo changes places with H on the Si of SiH4.", "about": "One reaction of two uncharged molecules in the gas. The first is a precursor for atomic layer or chemical vapour deposition, a fragment of one or the product of its earlier exchanges, and the other a co-reactant, etchant, by-product or radical that it may meet. Such reactions run where doses overlap, and are only analogues of those on a surface. The reaction was listed by rule, so the same pair may react faster in another way, and its molecules may never have been made. Each is taken as a monomer, though some, such as BH3 and many of Al's, dimerise. Formulas show which atoms are joined, and no multiple bonds.", "method": {"program": "PySCF 2.15.1, in Gaussian basis sets with density fitting. Elements beyond Kr have scalar-relativistic core potentials, and lighter ones no relativity.", "search": "The learned potential OrbMol-v2 searched each molecule's shapes, conformers and spins. It sought the path from random guesses with the bonds half made, and by drawing the free molecules together, and followed each saddle down on both sides. Isomers of one complex are taken to interconvert freely.", "structures": "The lowest few forms of each molecule and the lowest path's saddles were relaxed in ωB97X-D3(BJ), in def2-TZVP with def2-SVP on C and H. So were that path's intermediates, and the reactants' complex and the deepest one where the potential binds them by over 34 kJ/mol, in one whole spin. That functional also gave the harmonic vibrations (by finite differences), the dipoles, the Mayer bond orders and the Hirshfeld charges, whose free atoms are spherical, spin-restricted Hartree–Fock ones. A structure that is marked as repeated is ωB97X-V's instead, as are its vibrations.", "energies": "Single points on those structures in def2-TZVPD, with no counterpoise correction. ωB97M-V is the main method, and each molecule has the spin that is lowest in it. Open shells are unrestricted, and so is a singlet saddle, pair's complex or molecule with a partly filled d shell, where ωB97X-D3(BJ) finds that lower. Those states were tested for stability only in that functional, from which the others start. The d⁰ molecules of Cr, Ru and Os were tested too, unless a doubt says otherwise, but are taken as open shells only where all four functionals prefer that by 8 kJ/mol or more, since exact exchange favours it. Other singlet molecules are restricted and untested. r²SCAN has no exact exchange, and usually puts barriers too low. Spin–orbit coupling is left out, but for the levels of free O, OH and halogen atoms, which are from separate first-order PBE0 runs in our DFT code.", "CCSD(T)": "On restricted Hartree–Fock orbitals with a frozen core, in def2-TZVPP, plus MP2's change on going to def2-QZVPP. It isn't extrapolated to a complete basis. Transition metals' outer s and p shells, and the d shells of Ga to Br and In to I, are correlated in these valence bases with no counterpoise correction, which overbinds their saddles and complexes (by up to 26 kJ/mol, or 39%, in a few tests in MP2).", "thermal_terms": "Ideal gases at 1 bar, of rigid rotors with unscaled harmonic vibrations, each in one conformer. The entropy of modes under about 100 cm⁻¹ is damped by Grimme's formula. All the methods share these terms."}, "known_errors": ["Against measurements on small molecules, ωB97M-V missed three of our five marks. Its reaction enthalpies are off by 7 kJ/mol on average (8%) in 27 cases with no transition metal, which passed, and by 20 (24%) in 14 with one, which missed. Its 16 rates of abstraction are off threefold on average, which passed. Its 12 other rates are off twentyfold, and their changes between like cases by 106%, which missed. The worst are its only two of transition metals: Ti(NMe2)4 with NH3 is ten million times too slow, for no known reason, and Fe(CO)4 with H2, which changes spin, 20,000 times too fast. Its 20 activation energies are off by 7 kJ/mol (42%), which missed. In that order CCSD(T), which lacks that Ti case, is off by 6%, 16%, elevenfold, eightfold and 21%. Four more cases have no calculated rate. Nearly all the rates are of silanes and germanes, and none is of Mo, W, Ru, Rh or Ir, nor of an exchange between centres, a silylation, an addition to an oxo or a transfer of O.", "In 47 random cases with a rate, most of them small, a separate search from other random starts gave one over ten times higher in 1 (2%), by 300,000 times, and over ten times lower in 2.", "DFT refines only the potential's lowest saddle for a stage, unless that fails. "], "molecules": {"MoH2Cl3": {"spin": "doublet", "reacting_bonds": ["Mo–Cl 2.25 Å, order 1.08"], "charges_e": ["Mo +0.56"], "dipole_D": 0.75, "symmetry_number": 1}, "SiH4": {"spin": "singlet", "reacting_bonds": ["Si–H 1.48 Å, order 0.96"], "charges_e": ["Si +0.29"], "dipole_D": 0.0, "symmetry_number": 12}, "MoH3Cl2": {"spin": "doublet", "reacting_bonds": ["Mo–H 1.65 Å, order 0.95"], "charges_e": ["Mo +0.53"], "dipole_D": 0.46, "symmetry_number": 2}, "SiH3Cl": {"spin": "singlet", "reacting_bonds": ["Si–Cl 2.05 Å, order 1.13"], "charges_e": ["Si +0.34"], "dipole_D": 1.34, "symmetry_number": 3}}, "reaction_enthalpy_at_298_K_kJ_mol": {"ωB97M-V": 10.3, "PW6B95-D3(BJ)": 18.5, "PBE0-D3(BJ)": 16.6, "r²SCAN-D4": 19.3, "CCSD(T)": 15.8, "range": "9.0 kJ/mol, 56% of their mean size", "signs": "agree"}, "of_which_zero_point_kJ_mol": 4.9, "reaction_entropy_at_298_K_J_mol_K": 2.6, "ωB97M-V_reaction_free_energy_at_1_bar_kJ_mol": {"100 °C": 8.9, "200 °C": 8.1, "300 °C": 7.4, "400 °C": 6.5}, "paths": [{"whole_spin": "doublet", "tries": 216, "path": "The lowest found, which DFT didn't confirm whole, so it has no rate. A lower one may exist.", "stages": [{"repeated": "So it was repeated in ωB97X-V, which gave any structure and vibrations here.", "no_saddle_in_DFT": "The potential has one between the reactants' complex and the products' complex. DFT converged one from it, but its descents didn't reach those minima.", "electronic_energy_of_the_potentials_saddle_over_the_free_reactants_kJ_mol": {"ωB97M-V": 54.9, "PW6B95-D3(BJ)": 46.0, "PBE0-D3(BJ)": 44.3, "r²SCAN-D4": 48.4, "range": "10.6 kJ/mol, 22% of their mean size", "signs": "agree"}}]}], "doubts": ["Some of these results are doubtful; see the notes after them."], "notes_on_the_results": {"doubts": ["In DFT a doublet complex of the two, or a descent from their saddle, relaxed to a form with a new H–H bond, which isn't listed. So the pair may lose H2 instead of giving these products."]}, "run_times": ["search over shapes, conformers and spins, with the learned potential OrbMol-v2, 4 runs (5 to 6 atoms): 12 to 36 s each on 4 vCPUs (AMD EPYC, Intel Xeon).", "ωB97X-D3(BJ) relaxations and vibrations, and single points in four functionals, in PySCF, 4 runs (6 atoms): 450 to 1,041 s each on 16 vCPUs (AMD EPYC, Intel Xeon).", "search for forms with the ligands in other places, with the learned potential OrbMol-v2, 2 runs (6 atoms): 27 to 32 s each on 4 vCPUs (AMD EPYC).", "ωB97X-D3(BJ) relaxations and vibrations, and single points in four functionals, in PySCF, 2 runs (5 atoms): 24 to 37 s each on 4 vCPUs (AMD EPYC).", "search for a reaction's path, with the learned potential OrbMol-v2, 2 runs (11 atoms): 300 to 349 s each on 16 vCPUs (AMD EPYC, Intel Xeon).", "ωB97X-D3(BJ) saddle search and vibrations, and single points in four functionals, in PySCF (11 atoms): 9,134 s on 8 vCPUs (AMD EPYC).", "ωB97X-V saddle search and vibrations, and single points in four functionals, in PySCF (11 atoms): 5,628 s on 32 vCPUs (AMD EPYC).", "CCSD(T) in a triple-zeta basis, and MP2 in that and a quadruple-zeta one, in PySCF, 2 runs (6 atoms): 633 to 1,511 s each on 8 vCPUs (AMD EPYC).", "CCSD(T) in a triple-zeta basis, and MP2 in that and a quadruple-zeta one, in PySCF, 2 runs (5 atoms): 24 to 38 s each on 4 vCPUs (AMD EPYC)."]}